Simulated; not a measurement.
{"formula": "CaMg4Ge3", "space_group": "P4/mmm", "property": "plasma frequency and Fermi velocity", "method": {"name": "r²SCAN", "program": "The DFT code and BoltzTraP2 26.3.1", "known_error": "In our tests on 28 metals, its plasma frequencies missed the measured ones by 13% in the median and were mostly too high, most of all in the magnets Fe and FeSn, at 1.7 and 2.6 times the measured."}, "notes": ["BoltzTraP2 interpolated the bands from 726 irreducible k-points. The sums over the Fermi surface are at 300 K, without spin–orbit coupling. The plasma frequency is Drude's, unscreened. All electrons are taken to have one mean free path λ, which isn't calculated. Correlations that make electrons heavier are left out."], "values": {"plasma_frequency_eV": 2.02, "rms_fermi_velocity_1e5_m_per_s": 4.34, "resistivity_times_mean_free_path_1e-16_ohm_m2": 55.7, "lowest_plasma_frequency_eV": 1.77, "highest_plasma_frequency_eV": 2.13, "resistivity_times_mean_free_path_along_best_axis_1e-16_ohm_m2": 49.8, "resistivity_times_mean_free_path_along_worst_axis_1e-16_ohm_m2": 73.1}, "structure": {"cell": {"a": 4.467, "c": 8.778}, "sites": [["Ca", "1a", 0, 0, 0], ["Mg", "4i", 0, 0.5, 0.3172], ["Ge", "1b", 0, 0, 0.5], ["Ge", "2h", 0.5, 0.5, 0.1424]], "relaxed_in": "r²SCAN", "starting_structure": "a guess, made by putting other elements into another crystal's structure, and relaxing or resizing it with learned potentials"}, "ground_state": {"method": "r²SCAN", "program": "dft", "energy_above_hull_meV_per_atom": 37, "magnetic_order": "none"}, "notes_on_the_results": {"notes": ["The plasma frequency is 2.13 eV in the ab plane and 1.77 along c, with a root mean square of 2.02. On their own k-mesh, these sums have 0.18 states per eV and atom at the Fermi level.", "The resistivity times λ is 49.8 × 10⁻¹⁶ Ω m² in the ab plane and 73.1 along c, with a harmonic mean of 55.7."]}, "run_times": {"this_property": ["r²SCAN single point with band energies, 2 runs (8 atoms, 294 k-points): 13 s (bands at 126 k-points) and 14 s (bands at 56 k-points) on 4 vCPUs (AMD EPYC).", "r²SCAN single point with band energies, 5 runs (8 atoms, 294 k-points): from 9 s (bands at 320 k-points) to 12 s (bands at 726 k-points) on 16 vCPUs (AMD EPYC), summing to 49 s.", "BoltzTraP2, band interpolation and Boltzmann transport, 4 runs (8 atoms, 4 bands): from 4 s (56 irreducible k-points) to 7 s (726 irreducible k-points) on 4 vCPUs (AMD EPYC), summing to 21 s.", "Together these used 16 vCPU-minutes."]}}